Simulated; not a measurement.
{"series": "Wet etching by F⁻, with 3 further water molecules: Ge–SiH₃, with F or SiH₃ on the centre", "what_changes": "the number of SiH₃ groups on the centre", "about": "These values are gathered from the members' own records, and the series may have further members that aren't given here. A pair of members is compared in the methods that have both. The methods disagree on it if two put it in opposite orders, each by more than any stated margin, and it's otherwise too close to tell if one is within that margin. Signs are counted likewise. A percentage is null where the mean size is within the margin. Agreement between methods doesn't show that they're right.", "quantities": [{"quantity": "the free-energy barrier at 25 °C, in kJ/mol, as the largest rise from the separate reactants, their complex or an intermediate", "methods_and_checks": ["Each cluster is a free molecule, whose name gives the bond that breaks after a dash, or as atoms 1 and 2 of its SMILES, and one step's rate isn't a film's etch rate. The functionals' values are def2-TZVPD single points by PySCF 2.15.1, in SMD water unless another continuum is named, on B3LYP-D4's structures, which a learned potential proposed, and with B3LYP-D4's vibrations. Any CCSD(T) is Psi4 1.11's DLPNO, with MP2's correction to the basis limit and ωB97M-V's solvation. The separate reactants are the cluster alone, and the etchant with its waters, each at 1 mol/L but for water, which is pure. Every method's barrier is along the path whose top is the lowest found by ωB97M-V, though it may start from a minimum beside that path, and every method's highest free energy is on that same path, which needn't be the lowest by the other methods. These calculations missed their check against measurements. ωB97M-V's barriers are 13 kJ/mol (17%) off on average for molecules in water, and order 49 of 53 clearly different pairs rightly, but its differences are about as far off as the measured ones are large. Against films' etch rates it's 27 kJ/mol (30%) off for Si, Ge and their compounds, and 44 (54%) too low for metals' oxides. It orders only 24 of 35 clear pairs of films rightly, and wrongly makes nitride faster than silica in dilute HF, and Ge slower than Si in H₂O₂."], "members": [{"member": "GeF₃–SiH₃", "note": "Associative.", "ωB97M-V": 160.0, "PBE0-D3(BJ)": 150.0, "r²SCAN-D4": 135.0, "LC-ωPBE-D3(BJ)": 163.4, "CCSD(T)": 177.2, "ωB97M-V in C-PCM": 156.8}, {"member": "Ge(SiH₃)F₂–SiH₃", "note": "Associative. Its record lists a doubt.", "ωB97M-V": 131.4, "PBE0-D3(BJ)": 136.6, "r²SCAN-D4": 124.8, "LC-ωPBE-D3(BJ)": 151.4, "ωB97M-V in C-PCM": 121.8}, {"member": "Ge(SiH₃)₂F–SiH₃", "note": "Direct.", "ωB97M-V": 146.3, "PBE0-D3(BJ)": 151.8, "r²SCAN-D4": 135.9, "LC-ωPBE-D3(BJ)": 163.1, "ωB97M-V in C-PCM": 138.6}, {"member": "Ge(SiH₃)₃–SiH₃", "note": "Direct.", "ωB97M-V": 182.5, "PBE0-D3(BJ)": 190.3, "r²SCAN-D4": 185.3, "LC-ωPBE-D3(BJ)": 199.6, "ωB97M-V in C-PCM": 180.9}], "agreement": {"margin": 4.0, "all methods": {"on_each_member's_sign": {"agree": 4, "disagree": 0}, "on_each_pair's_order": {"agree": 5, "disagree": 0, "too_close_to_tell": 1}}, "PBE0-D3(BJ) against ωB97M-V": {"on_each_member's_sign": {"agree": 4, "disagree": 0}, "on_each_pair's_order": {"agree": 5, "disagree": 0, "too_close_to_tell": 1}, "mean_difference": 2.12, "mean_absolute_difference_as_percent_of_the_mean_size": 4.6, "mean_absolute_difference_in_changes_between_members_as_percent_of_their_mean_size": 32.2}, "r²SCAN-D4 against ωB97M-V": {"on_each_member's_sign": {"agree": 4, "disagree": 0}, "on_each_pair's_order": {"agree": 5, "disagree": 0, "too_close_to_tell": 1}, "mean_difference": -9.8, "mean_absolute_difference_as_percent_of_the_mean_size": 7.2, "mean_absolute_difference_in_changes_between_members_as_percent_of_their_mean_size": 52.2}, "LC-ωPBE-D3(BJ) against ωB97M-V": {"on_each_member's_sign": {"agree": 4, "disagree": 0}, "on_each_pair's_order": {"agree": 5, "disagree": 0, "too_close_to_tell": 1}, "mean_difference": 14.3, "mean_absolute_difference_as_percent_of_the_mean_size": 9.2, "mean_absolute_difference_in_changes_between_members_as_percent_of_their_mean_size": 30.0}, "ωB97M-V in C-PCM against ωB97M-V": {"on_each_member's_sign": {"agree": 4, "disagree": 0}, "on_each_pair's_order": {"agree": 6, "disagree": 0}, "mean_difference": -5.53, "mean_absolute_difference_as_percent_of_the_mean_size": 3.6, "mean_absolute_difference_in_changes_between_members_as_percent_of_their_mean_size": 17.1}}}, {"quantity": "the path's highest free energy above the separate reactants at 25 °C, in kJ/mol", "methods_and_checks": ["Each cluster is a free molecule, whose name gives the bond that breaks after a dash, or as atoms 1 and 2 of its SMILES, and one step's rate isn't a film's etch rate. The functionals' values are def2-TZVPD single points by PySCF 2.15.1, in SMD water unless another continuum is named, on B3LYP-D4's structures, which a learned potential proposed, and with B3LYP-D4's vibrations. Any CCSD(T) is Psi4 1.11's DLPNO, with MP2's correction to the basis limit and ωB97M-V's solvation. The separate reactants are the cluster alone, and the etchant with its waters, each at 1 mol/L but for water, which is pure. Every method's barrier is along the path whose top is the lowest found by ωB97M-V, though it may start from a minimum beside that path, and every method's highest free energy is on that same path, which needn't be the lowest by the other methods. These calculations missed their check against measurements. ωB97M-V's barriers are 13 kJ/mol (17%) off on average for molecules in water, and order 49 of 53 clearly different pairs rightly, but its differences are about as far off as the measured ones are large. Against films' etch rates it's 27 kJ/mol (30%) off for Si, Ge and their compounds, and 44 (54%) too low for metals' oxides. It orders only 24 of 35 clear pairs of films rightly, and wrongly makes nitride faster than silica in dilute HF, and Ge slower than Si in H₂O₂."], "members": [{"member": "GeF₃–SiH₃", "ωB97M-V": 144.2, "PBE0-D3(BJ)": 139.5, "r²SCAN-D4": 113.4, "LC-ωPBE-D3(BJ)": 156.2, "CCSD(T)": 172.9, "ωB97M-V in C-PCM": 133.3}, {"member": "Ge(SiH₃)F₂–SiH₃", "ωB97M-V": 131.4, "PBE0-D3(BJ)": 136.6, "r²SCAN-D4": 124.8, "LC-ωPBE-D3(BJ)": 151.4, "ωB97M-V in C-PCM": 121.6}, {"member": "Ge(SiH₃)₂F–SiH₃", "ωB97M-V": 146.3, "PBE0-D3(BJ)": 151.8, "r²SCAN-D4": 135.9, "LC-ωPBE-D3(BJ)": 163.1, "ωB97M-V in C-PCM": 138.6}, {"member": "Ge(SiH₃)₃–SiH₃", "ωB97M-V": 182.5, "PBE0-D3(BJ)": 190.3, "r²SCAN-D4": 185.3, "LC-ωPBE-D3(BJ)": 199.6, "ωB97M-V in C-PCM": 180.9}], "agreement": {"margin": 4.0, "all methods": {"on_each_member's_sign": {"agree": 4, "disagree": 0}, "on_each_pair's_order": {"agree": 4, "disagree": 1, "too_close_to_tell": 1}}, "PBE0-D3(BJ) against ωB97M-V": {"on_each_member's_sign": {"agree": 4, "disagree": 0}, "on_each_pair's_order": {"agree": 4, "disagree": 0, "too_close_to_tell": 2}, "mean_difference": 3.45, "mean_absolute_difference_as_percent_of_the_mean_size": 3.8, "mean_absolute_difference_in_changes_between_members_as_percent_of_their_mean_size": 24.3}, "r²SCAN-D4 against ωB97M-V": {"on_each_member's_sign": {"agree": 4, "disagree": 0}, "on_each_pair's_order": {"agree": 4, "disagree": 1, "too_close_to_tell": 1}, "mean_difference": -11.2, "mean_absolute_difference_as_percent_of_the_mean_size": 8.4, "mean_absolute_difference_in_changes_between_members_as_percent_of_their_mean_size": 67.3}, "LC-ωPBE-D3(BJ) against ωB97M-V": {"on_each_member's_sign": {"agree": 4, "disagree": 0}, "on_each_pair's_order": {"agree": 5, "disagree": 0, "too_close_to_tell": 1}, "mean_difference": 16.5, "mean_absolute_difference_as_percent_of_the_mean_size": 10.9, "mean_absolute_difference_in_changes_between_members_as_percent_of_their_mean_size": 15.6}, "ωB97M-V in C-PCM against ωB97M-V": {"on_each_member's_sign": {"agree": 4, "disagree": 0}, "on_each_pair's_order": {"agree": 5, "disagree": 0, "too_close_to_tell": 1}, "mean_difference": -7.5, "mean_absolute_difference_as_percent_of_the_mean_size": 5.0, "mean_absolute_difference_in_changes_between_members_as_percent_of_their_mean_size": 19.3}}}]}